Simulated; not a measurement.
{"formula": "Li4RaB2N4", "space_group": "C2/c", "property": "Bader charges", "method": {"name": "r²SCAN, with Bader's analysis of the density", "program": "our DFT code", "known_error": "In our tests on over 100 crystals, our DFT code's and VASP's mean charges of an element differed by 0.01 e in the median, and by about 0.3 e at most, in perchlorates, where our DFT code's match a calculation with all the electrons."}, "notes": ["A Bader charge is not an oxidation state: in a salt it's usually smaller, and in an alloy it also counts how the atoms share the space.", "Our own script averages the atoms' charges, and gives any maximum of the density on a bond between two like atoms of a non-metal or metalloid to those atoms.", "The values leave out spin–orbit coupling.", "The remaining notes are on the crystal's structure and ground state.", "Nearly all the compounds of Ra from which the hull is built are copies of like elements' compounds, so a missing competing phase is likelier than usual.", "The gap in r²SCAN is typically 20 to 30% too narrow, by our tests."], "caution": "The crystal's structure or ground state is in some doubt; see the notes after the results.", "structure": {"cell": {"a": 8.2, "b": 8.133, "c": 8.113, "beta": 105.4}, "sites": [["Li", "8f", 0.082, 0.0902, 0.1225], ["Li", "8f", 0.1328, 0.3043, 0.3783], ["Ra", "4e", 0, 0.686, 0.25], ["B", "8f", 0.2245, 0.4465, 0.0952], ["N", "8f", 0.1198, 0.3339, 0.1284], ["N", "8f", 0.1698, 0.0581, 0.4401]], "relaxed_in": "r²SCAN", "starting_structure": "a guess, made by putting other elements into another crystal's structure, with its cell estimated from like compounds, by learned potentials and a fit to DFT's volumes"}, "values": {"mean_charges_e": {"Li": 0.88, "Ra": 1.51, "B": 2.09, "N": -2.3}, "mean_basin_volumes_Å3": {"Li": 3.1, "Ra": 28.3, "B": 3.1, "N": 20.9}}, "ground_state": {"method": "r²SCAN", "program": "our DFT code", "energy_above_hull_meV_per_atom": 0, "magnetic_order": "none"}, "notes_on_the_results": {"notes": ["The remaining notes are on the crystal's structure and ground state.", "The crystal's relaxation moved far from the starting structure.", "The crystal's relaxation began in space group P-1 with 22 atoms in the primitive cell, and ended within 0.03 Å of the higher symmetry of space group C2/c."]}, "run_times": {"this_property": ["Our DFT code, r²SCAN single point with Bader charges (22 atoms, 160 k-points): 26 s on 16 vCPUs (Intel Xeon)."]}}